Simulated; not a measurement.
{"material": "C2/m Hf₂Te(001) on R3c Ag₃AsSe₃(11-20)", "family": "metals on semiconductors and insulators", "design": {"substrate": "Ag3AsSe3", "film": "Hf2Te", "fit": 1}, "method": "One abrupt interface between two stoichiometric slabs in vacuum, at 0 K, with the film strained to the substrate. Indices are on the axes of each space group's standard setting. Each crystal was relaxed beforehand in r²SCAN+rVV10 in VASP. The learned potential PET-MAD ranked its faces and endings, and with D3 chose the arrangement, and but for magnetic metals and some other magnets set the film's thinning and inner displacements and each slab's far face, which DFT holds as they are. r²SCAN+rVV10 in our DFT code (PAW, 480 eV, dipole correction) relaxed up to 6 Å on each side of the interface, and the same atoms of each slab alone, for up to three pairs of endings. The values are those of the pair with the highest work of separation less the cost of its two cuts, which is the potential's less what the bare slabs gain in DFT. Band edges are those of the unstrained bulk crystals in HSE06, plus any spin–orbit shift from r²SCAN in VASP, lined up by the atoms' potentials in each slab's middle, and followed to the interface along any field there.", "check_against_measurements": {"summary": "The barriers were compared with published measurements on 249 pairs, whatever face was measured and with a pair's two barriers related by its measured gap, and were 0.45 eV off for electrons and 0.53 for holes (root mean square), with the largest misses on wide gaps. Their differences between two substrates under one metal beat predicting none, though for electrons only narrowly without the gaps of over 5 eV, but those between two metals on one substrate didn't: they were 0.44 eV off against 0.38, though 70% of those measured at 0.2 eV or more had the right sign. The works were compared with those of 62 pairs, mostly from liquid drops on ceramics or glass and then raised by 28% (the median by which the solid metals' calculated surface energies exceed their liquids' measured surface tensions), and were 0.76 J/m² too high on average, most of all on nitrides, SiC and diamond, and their differences were worse than predicting none (1.04 against 0.54 J/m²). The dipole is unchecked. Where two metals' barriers were calculated to differ by 0.65 eV or more, the measured difference was typically a third of that, so a ranking of metals is the calculation's, and may not hold in real contacts. The 25 electron barriers that were calculated at 0.6 eV or less, with 1.5 eV or more for holes, were 0.5 eV too low on average. About a fifth of the library was added after this comparison: most of its magnets, ordered alloys and semimetals, every crystal of over 24 atoms, and those with Pr, Nd or a noble gas. Eleven electron barriers with those metals, seven of them Cr's, were then 0.77 eV off, or 0.43 without Cr on BN, which was 2.2 eV too low. Three more were stopped unfinished.", "properties": {"electron barrier": {"bar": "missed, with an error in a change of substrate of 0.63 eV, against a bar of 0.40 and 1.31 for predicting no change", "least_change_taken_as_resolved": "0.65 eV"}, "hole barrier": {"bar": "missed, with an error in a change of substrate of 0.80 eV, against a bar of 0.40 and 1.71 for predicting no change", "least_change_taken_as_resolved": "0.8 eV"}}, "failed": {"a barrier's change between two metals on one substrate": "an error of 0.44 eV, against a bar of 0.40 and 0.38 for predicting no change", "work of separation": "an error in a change of 1.04 J/m², against a bar of 0.45 and 0.54 for predicting no change"}}, "known_limit": "Against measurements of liquid metals on crystals with a gap, this method's works of separation did worse than predicting no change. They are those of ideal, clean faces, and can be many times the measured ones, above all on diamond, SiC and nitrides.", "warnings": ["Nothing tests how far the two crystals would react in time, or whether this interface could be grown. Other faces, endings or oxygen contents can give very different values."], "caution": "Some of these results are doubtful; see the notes after them.", "substrate": {"formula": "Ag3AsSe3", "space_group": "R3c", "lattice_lengths_A": [11.353, 11.353, 8.671], "face": "(11-20)", "cells_in_the_ending": 1, "outer_planes_before_relaxing": "Ag, AgSe₂ at 0.6 Å, Ag at 1.3 Å, As₂Se at 2.4 Å", "on_the_relaxed_bare_face": "each element's outermost atom lies at a depth of 0.0 Å for Se, 0.7 Å for Ag and 2.0 Å for As", "hse06_gap_eV": 1.35, "r2scan_rvv10_gap_without_spin_orbit_coupling_eV": 0.9, "spin_orbit_coupling_included": true, "bare_ionisation_energy_eV": 5.14, "bare_electron_affinity_eV": 3.79}, "film": {"formula": "Hf2Te", "space_group": "C2/m", "lattice_lengths_A": [15.157, 3.735, 10.036], "face": "(001)", "cells_in_the_ending": 1, "outer_planes_before_relaxing": "HfTe, Te at 0.7 Å, Hf at 2.2 Å, Hf at 2.6 Å", "on_the_relaxed_bare_face": "each element's outermost atom lies at a depth of 0.0 Å for Te and 0.3 Å for Hf", "note": "The lattice lengths are the unstrained crystal's, and the bare levels the strained film's.", "bare_work_function_eV": 3.47}, "fit": "4 cells of Hf₂Te(001) on 2 of Ag₃AsSe₃(11-20), with [010] along [1-10-1], in 113.7 Å² and 208 atoms; the film is strained by +4.7% and −4.1% in the plane and +0.6% along its normal", "values": {"electron_barrier_eV": 0.91, "hole_barrier_eV": 0.43, "work_of_separation_J_per_m2": 0.9, "shortest_distance_across_A": 2.69, "interface_dipole_eV": -1.23}, "standard_errors": {}, "definitions": {"electron_barrier_eV": "The substrate's conduction edge less the Fermi level.", "hole_barrier_eV": "The Fermi level less the substrate's valence edge.", "work_of_separation_J_per_m2": "The energy to part the interface into two relaxed slabs, with the film still strained.", "shortest_distance_across_A": "The shortest distance between an atom of the substrate and one of the film.", "interface_dipole_eV": "How far joining raises the film's levels against the substrate's, from where a common vacuum level puts them."}, "search": ["the learned potential PET-MAD, with D3's dispersion, relaxed 32 placings, and has a work of separation of 0.95 J/m² for this one", "Ag₃AsSe₃ ends, before relaxing and in one cell of its face, in Ag, AgSe₂ at 0.6 Å, Ag at 1.3 Å, As₂Se at 2.4 Å", "Hf₂Te ends, before relaxing and in one cell of its face, in HfTe, Te at 0.7 Å, Hf at 2.2 Å, Hf at 2.6 Å"], "other_endings": [], "bonding": "shortest distance across 2.69 Å (Hf–Se, the film's atom first); contacts within 1.17 times their covalent radii and 0.7 Å of both atoms' shortest: Hf–Se 3.5 per nm² at 2.69–3.27 Å, Te–Ag 3.5 per nm² at 2.80–3.31 Å, Hf–Ag 6.2 per nm² at 2.92–3.22 Å", "structure": {"cell_A": [[7.164, 0.0, 0.0], [-0.167, 15.867, 0.0], [0.0, 0.0, 56.0]], "symbols": "Ag Ag Se Se Ag Se As As Se Ag Se Se Ag Ag Ag Ag Se Se Ag Se As As Se Ag Se Se Ag Ag Ag Ag Se Se Ag Se As As Se Ag Se Se Ag Ag Ag Ag Se Se Ag Se As As Se Ag Se Se Ag Ag Ag Ag Se Se Ag Se As As Se Ag Se Se Ag Ag Ag Ag Se Se Ag Se As As Se Ag Se Se Ag Ag Ag Ag Se Se Ag Se As As Se Ag Se Se Ag Ag Ag Ag Se Se Ag Se As As Se Ag Se Se Ag Ag Hf Te Te Hf Hf Hf Hf Hf Hf Te Te Hf Hf Te Te Hf Hf Hf Hf Hf Hf Te Te Hf Hf Te Te Hf Hf Hf Hf Hf Hf Te Te Hf Hf Te Te Hf Hf Hf Hf Hf Hf Te Te Hf Hf Te Te Hf Hf Hf Hf Hf Hf Te Te Hf Hf Te Te Hf Hf Hf Hf Hf Hf Te Te Hf Hf Te Te Hf Hf Hf Hf Hf Hf Te Te Hf Hf Te Te Hf Hf Hf Hf Hf Hf Te Te Hf", "substrate_atoms": 112, "positions_from_the_learned_potential_A": [[4.04, 6.66, 7.96], [0.71, 1.5, 8.27], [4.01, 4.01, 7.84], [2.59, 0.18, 7.27], [1.89, 3.82, 9.33], [1.61, 6.75, 9.19], [5.47, 4.71, 9.58], [3.81, 0.77, 9.26], [6.84, 2.76, 10.16], [3.54, 7.65, 10.7], [3.93, 4.34, 11.43], [2.56, 0.07, 11.28], [1.26, 5.85, 11.62], [1.86, 2.37, 12.23], [5.14, 2.39, 12.74], [5.19, 5.53, 13.26], [6.27, 0.18, 13.33], [0.56, 4.27, 13.52], [0.16, 7.74, 14.06], [3.59, 2.94, 15.06], [0.41, 0.92, 15.25], [2.16, 4.89, 15.25], [5.34, 6.9, 15.43], [5.58, 3.78, 16.44], [5.97, 0.31, 16.98], [0.85, 4.14, 17.16], [3.44, 1.56, 17.23], [6.89, 6.36, 17.75], [3.31, 6.36, 18.42], [7.02, 1.56, 18.94], [4.44, 4.14, 19.01], [2.39, 0.31, 19.2], [1.99, 3.78, 19.74], [1.76, 6.9, 20.74], [5.74, 4.89, 20.92], [3.99, 0.92, 20.92], [0.01, 2.94, 21.11], [3.74, 7.74, 22.11], [4.14, 4.27, 22.65], [2.69, 0.18, 22.84], [1.61, 5.53, 22.91], [1.56, 2.39, 23.43], [5.12, 2.74, 24.48], [5.25, 5.77, 24.37], [6.04, 0.35, 24.86], [0.63, 4.26, 24.9], [0.46, 8.01, 25.75], [3.55, 2.9, 26.85], [0.01, 0.93, 26.91], [2.24, 4.96, 26.57], [5.56, 6.91, 26.63], [5.78, 3.87, 27.51], [5.74, 15.77, 28.82], [0.83, 4.66, 28.46], [2.3, 1.42, 28.65], [0.14, 7.17, 28.81], [0.38, 14.6, 7.96], [4.21, 9.44, 8.27], [0.35, 11.94, 7.84], [6.09, 8.12, 7.27], [5.39, 11.75, 9.33], [5.11, 14.68, 9.19], [1.8, 12.65, 9.58], [0.14, 8.71, 9.26], [3.18, 10.69, 10.16], [-0.12, 15.59, 10.7], [0.26, 12.27, 11.43], [6.06, 8.0, 11.28], [4.76, 13.78, 11.62], [5.36, 10.3, 12.23], [1.47, 10.32, 12.74], [1.52, 13.46, 13.26], [2.6, 8.11, 13.33], [4.06, 12.21, 13.52], [3.66, 15.68, 14.06], [-0.07, 10.87, 15.06], [3.91, 8.86, 15.25], [5.65, 12.82, 15.25], [1.68, 14.84, 15.43], [1.91, 11.71, 16.44], [2.31, 8.24, 16.98], [4.35, 12.08, 17.16], [6.94, 9.49, 17.23], [3.22, 14.29, 17.75], [6.8, 14.29, 18.42], [3.35, 9.49, 18.94], [0.77, 12.08, 19.01], [5.89, 8.24, 19.2], [5.49, 11.71, 19.74], [5.26, 14.84, 20.74], [2.07, 12.82, 20.92], [0.32, 8.86, 20.92], [3.51, 10.87, 21.11], [0.08, 15.68, 22.11], [0.47, 12.21, 22.65], [6.19, 8.11, 22.84], [5.1, 13.46, 22.91], [5.05, 10.32, 23.43], [1.64, 10.35, 24.05], [1.4, 13.76, 24.43], [2.79, 8.21, 24.9], [3.95, 12.28, 24.81], [3.52, 0.27, 25.54], [6.97, 10.99, 26.28], [4.2, 8.9, 26.76], [5.52, 12.99, 26.49], [1.39, 14.9, 26.71], [2.01, 11.74, 27.23], [3.51, 7.83, 28.93], [4.18, 12.36, 28.38], [0.14, 9.78, 28.49], [3.0, 14.69, 28.81], [5.58, 1.69, 48.34], [0.05, 15.36, 48.73], [0.2, 3.91, 47.99], [5.43, 14.53, 46.55], [0.21, 1.25, 46.06], [5.57, 3.84, 45.64], [0.06, 14.4, 44.14], [5.59, 1.12, 43.67], [0.2, 3.69, 43.23], [5.43, 14.36, 41.86], [5.57, 2.97, 41.11], [0.21, 0.67, 41.1], [5.58, 1.6, 38.56], [0.06, 15.17, 38.55], [0.2, 3.78, 37.8], [5.43, 14.45, 36.43], [0.21, 1.15, 35.99], [5.57, 3.74, 35.52], [0.09, 14.37, 34.04], [5.63, 1.06, 33.5], [0.2, 3.68, 33.15], [5.46, 14.31, 31.79], [5.63, 2.96, 30.94], [0.24, 0.63, 30.9], [0.13, 9.63, 48.34], [1.93, 7.43, 48.73], [1.91, 11.85, 47.99], [0.14, 6.6, 46.55], [1.92, 9.19, 46.06], [0.12, 11.77, 45.64], [1.94, 6.47, 44.14], [0.13, 9.05, 43.67], [1.9, 11.63, 43.23], [0.14, 6.43, 41.86], [0.12, 10.9, 41.11], [1.92, 8.61, 41.1], [0.13, 9.54, 38.56], [1.93, 7.24, 38.55], [1.91, 11.72, 37.8], [0.14, 6.52, 36.43], [1.92, 9.09, 35.99], [0.11, 11.68, 35.52], [1.9, 6.45, 34.05], [0.08, 9.01, 33.5], [1.89, 11.62, 33.15], [0.09, 6.41, 31.78], [0.06, 10.89, 31.05], [1.83, 8.55, 30.88], [2.0, 1.69, 48.34], [3.63, 15.36, 48.73], [3.79, 3.91, 47.99], [1.85, 14.53, 46.55], [3.79, 1.25, 46.06], [1.99, 3.84, 45.64], [3.64, 14.4, 44.14], [2.01, 1.12, 43.67], [3.78, 3.69, 43.23], [1.85, 14.36, 41.86], [1.99, 2.97, 41.11], [3.8, 0.67, 41.1], [2.0, 1.6, 38.56], [3.64, 15.17, 38.55], [3.78, 3.78, 37.8], [1.85, 14.45, 36.43], [3.79, 1.15, 35.99], [1.99, 3.74, 35.52], [3.64, 14.37, 34.03], [2.02, 1.07, 33.54], [3.82, 3.67, 33.14], [1.89, 14.36, 31.68], [2.04, 2.88, 31.09], [3.95, 0.65, 30.99], [3.71, 9.63, 48.34], [5.51, 7.43, 48.73], [5.49, 11.85, 47.99], [3.73, 6.6, 46.55], [5.5, 9.19, 46.06], [3.7, 11.77, 45.64], [5.52, 6.47, 44.14], [3.71, 9.05, 43.67], [5.48, 11.63, 43.23], [3.73, 6.43, 41.86], [3.7, 10.9, 41.11], [5.5, 8.61, 41.1], [3.71, 9.54, 38.56], [5.51, 7.24, 38.55], [5.49, 11.72, 37.8], [3.73, 6.52, 36.43], [5.5, 9.09, 35.99], [3.69, 11.68, 35.52], [5.49, 6.44, 34.06], [3.7, 8.98, 33.52], [5.44, 11.62, 33.15], [3.69, 6.4, 31.79], [3.65, 10.77, 31.06], [5.43, 8.53, 30.83]], "relaxed_positions_A": [[4.04, 6.66, 7.96], [0.71, 1.5, 8.27], [4.01, 4.01, 7.84], [2.59, 0.18, 7.27], [1.89, 3.82, 9.33], [1.61, 6.75, 9.19], [5.47, 4.71, 9.58], [3.81, 0.77, 9.26], [6.84, 2.76, 10.16], [3.54, 7.65, 10.7], [3.93, 4.34, 11.43], [2.56, 0.07, 11.28], [1.26, 5.85, 11.62], [1.86, 2.37, 12.23], [5.14, 2.39, 12.74], [5.19, 5.53, 13.26], [6.27, 0.18, 13.33], [0.56, 4.27, 13.52], [0.16, 7.74, 14.06], [3.59, 2.94, 15.06], [0.41, 0.92, 15.25], [2.16, 4.89, 15.25], [5.34, 6.9, 15.43], [5.58, 3.78, 16.44], [5.97, 0.31, 16.98], [0.85, 4.14, 17.16], [3.44, 1.56, 17.23], [6.89, 6.36, 17.75], [3.31, 6.36, 18.42], [7.02, 1.56, 18.94], [4.44, 4.14, 19.01], [2.39, 0.31, 19.2], [1.99, 3.78, 19.74], [1.76, 6.9, 20.74], [5.74, 4.89, 20.92], [3.99, 0.92, 20.92], [0.01, 2.94, 21.11], [3.74, 7.74, 22.11], [4.14, 4.27, 22.65], [2.69, 0.18, 22.84], [1.61, 5.53, 22.91], [1.56, 2.39, 23.43], [5.08, 2.74, 24.5], [5.2, 5.77, 24.37], [6.08, 0.37, 24.85], [0.64, 4.28, 24.88], [0.46, 8.07, 25.89], [3.56, 2.91, 26.82], [0.14, 0.91, 26.89], [2.27, 4.98, 26.56], [5.53, 6.91, 26.6], [5.8, 3.86, 27.44], [5.88, 15.78, 28.77], [0.82, 4.65, 28.43], [2.29, 1.49, 28.7], [0.16, 7.16, 28.82], [0.38, 14.6, 7.96], [4.21, 9.44, 8.27], [0.35, 11.94, 7.84], [6.09, 8.12, 7.27], [5.39, 11.75, 9.33], [5.11, 14.68, 9.19], [1.8, 12.65, 9.58], [0.14, 8.71, 9.26], [3.18, 10.69, 10.16], [-0.12, 15.59, 10.7], [0.26, 12.27, 11.43], [6.06, 8.0, 11.28], [4.76, 13.78, 11.62], [5.36, 10.3, 12.23], [1.47, 10.32, 12.74], [1.52, 13.46, 13.26], [2.6, 8.11, 13.33], [4.06, 12.21, 13.52], [3.66, 15.68, 14.06], [-0.07, 10.87, 15.06], [3.91, 8.86, 15.25], [5.65, 12.82, 15.25], [1.68, 14.84, 15.43], [1.91, 11.71, 16.44], [2.31, 8.24, 16.98], [4.35, 12.08, 17.16], [6.94, 9.49, 17.23], [3.22, 14.29, 17.75], [6.8, 14.29, 18.42], [3.35, 9.49, 18.94], [0.77, 12.08, 19.01], [5.89, 8.24, 19.2], [5.49, 11.71, 19.74], [5.26, 14.84, 20.74], [2.07, 12.82, 20.92], [0.32, 8.86, 20.92], [3.51, 10.87, 21.11], [0.08, 15.68, 22.11], [0.47, 12.21, 22.65], [6.19, 8.11, 22.84], [5.1, 13.46, 22.91], [5.05, 10.32, 23.43], [1.59, 10.39, 24.14], [1.43, 13.75, 24.38], [2.74, 8.22, 24.9], [3.97, 12.28, 24.8], [3.6, 0.22, 25.57], [6.97, 11.01, 26.32], [4.17, 8.9, 26.79], [5.53, 13.02, 26.49], [1.45, 14.85, 26.63], [2.0, 11.76, 27.28], [3.5, 7.85, 28.95], [4.18, 12.4, 28.38], [0.13, 9.77, 28.56], [3.08, 14.81, 28.74], [5.56, 1.75, 48.42], [0.03, 15.42, 48.81], [0.18, 3.97, 48.07], [5.41, 14.59, 46.63], [0.19, 1.31, 46.14], [5.55, 3.9, 45.72], [0.04, 14.46, 44.22], [5.56, 1.18, 43.75], [0.17, 3.75, 43.31], [5.41, 14.42, 41.94], [5.55, 3.03, 41.19], [0.19, 0.73, 41.18], [5.56, 1.66, 38.64], [0.03, 15.23, 38.63], [0.18, 3.84, 37.88], [5.41, 14.51, 36.51], [0.19, 1.21, 36.07], [5.55, 3.8, 35.6], [0.05, 14.41, 34.09], [5.61, 1.05, 33.53], [0.16, 3.68, 33.21], [5.44, 14.32, 31.79], [5.59, 2.91, 31.01], [0.31, 0.61, 30.94], [0.1, 9.69, 48.42], [1.9, 7.49, 48.81], [1.89, 11.91, 48.07], [0.12, 6.66, 46.63], [1.9, 9.25, 46.14], [0.09, 11.83, 45.72], [1.91, 6.53, 44.22], [0.11, 9.11, 43.75], [1.88, 11.69, 43.31], [0.12, 6.49, 41.94], [0.1, 10.96, 41.19], [1.9, 8.66, 41.18], [0.11, 9.6, 38.64], [1.91, 7.3, 38.63], [1.88, 11.77, 37.88], [0.12, 6.58, 36.51], [1.89, 9.15, 36.07], [0.09, 11.74, 35.6], [1.89, 6.48, 34.09], [0.06, 9.0, 33.54], [1.88, 11.61, 33.22], [0.07, 6.37, 31.82], [0.05, 10.95, 31.1], [1.78, 8.55, 30.96], [1.98, 1.75, 48.42], [3.61, 15.42, 48.81], [3.76, 3.97, 48.07], [1.83, 14.59, 46.63], [3.77, 1.31, 46.14], [1.97, 3.9, 45.72], [3.62, 14.46, 44.22], [1.98, 1.18, 43.75], [3.75, 3.75, 43.31], [1.83, 14.42, 41.94], [1.97, 3.03, 41.19], [3.77, 0.73, 41.18], [1.98, 1.66, 38.64], [3.62, 15.23, 38.63], [3.76, 3.84, 37.88], [1.83, 14.51, 36.51], [3.77, 1.21, 36.07], [1.96, 3.8, 35.6], [3.63, 14.41, 34.08], [1.99, 1.05, 33.58], [3.81, 3.68, 33.22], [1.86, 14.3, 31.77], [2.0, 2.94, 31.17], [3.83, 0.62, 31.06], [3.68, 9.69, 48.42], [5.49, 7.49, 48.81], [5.47, 11.91, 48.07], [3.7, 6.66, 46.63], [5.48, 9.25, 46.14], [3.67, 11.83, 45.72], [5.49, 6.53, 44.22], [3.69, 9.11, 43.75], [5.46, 11.69, 43.31], [3.7, 6.49, 41.94], [3.68, 10.96, 41.19], [5.48, 8.66, 41.18], [3.69, 9.6, 38.64], [5.49, 7.3, 38.63], [5.46, 11.77, 37.88], [3.7, 6.58, 36.51], [5.48, 9.15, 36.07], [3.67, 11.74, 35.6], [5.46, 6.48, 34.1], [3.67, 8.97, 33.54], [5.42, 11.62, 33.22], [3.67, 6.39, 31.81], [3.64, 10.78, 31.11], [5.48, 8.53, 30.92]], "largest_force_eV_per_A": 0.06}, "notes_on_the_results": {"warnings": ["The joined cell has rearranged, moving an atom of Se in Ag₃AsSe₃ by 1.4 Å, and another search could end elsewhere.", "The crystals have begun to react or mix, and the values include that. These atoms have lost at least half of their shortest bonds to their own crystal, and are bonded to the other: 1 Ag of Ag₃AsSe₃ (from Se to Te).", "In the joined cell, through much of the slab of Ag₃AsSe₃, some distances between neighbours have changed by about 0.4 Å beyond any strain, so it may no longer have the structure that is named."]}, "run_times": ["structure search with the learned potential PET-MAD and D3 (208 atoms): 485 s on 16 vCPUs (AMD EPYC).", "r²SCAN+rVV10 potentials and edges of a bulk crystal in our DFT code (14 atoms): 8 s on 16 vCPUs (AMD EPYC).", "HSE06 band edges of a bulk crystal in our DFT code (14 atoms): 40 s on 16 vCPUs (AMD EPYC).", "r²SCAN+rVV10 relaxation of a slab in our DFT code, 3 runs (96 to 208 atoms): 206 to 1,846 s each on 16 vCPUs (AMD EPYC, Intel Xeon).", "r²SCAN+rVV10 single point of a slab in our DFT code (208 atoms): 627 s on 60 vCPUs (Intel Xeon).", "r²SCAN+rVV10 single point of a slab in our DFT code, 2 runs (96 to 112 atoms): 222 to 322 s each on 16 vCPUs (AMD EPYC)."]}